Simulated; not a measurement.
{"formula": "Cs2KGdAt6", "space_group": "Fm-3m", "property": "Bader charges", "method": {"name": "r²SCAN+rVV10, with Bader's analysis of the density", "program": "our DFT code", "known_error": "In our tests on over 100 crystals, our DFT code's and VASP's mean charges of an element differed by 0.01 e in the median, and by about 0.3 e at most, in perchlorates, where our DFT code's match a calculation with all the electrons."}, "notes": ["A Bader charge is not an oxidation state: in a salt it's usually smaller, and in an alloy it also counts how the atoms share the space.", "Our own script averages the atoms' charges, and gives any maximum of the density on a bond between two like atoms of a non-metal or metalloid to those atoms.", "The values leave out spin–orbit coupling.", "The remaining notes are on the crystal's structure and ground state.", "Nearly all the compounds of At from which the hull is built are copies of like elements' compounds, so a missing competing phase is likelier than usual.", "Spin–orbit coupling, left out unless a result names it, is strong in At. In our r²SCAN tests it raised four astatides' formation energies by 0.2 eV per At atom, lowered KAtF₄'s by as much, and narrowed the astatides' gaps by up to 0.9 eV.", "The gap in r²SCAN+rVV10 is typically 20 to 30% too narrow, by our tests.", "With spin–orbit coupling a gap in r²SCAN+rVV10 is usually too narrow, so it needn't be nearer the real one than the gap without.", "r²SCAN+rVV10 can choose the wrong magnetic order, or give one to a crystal that really has none."], "caution": "The crystal's structure or ground state is in some doubt; see the notes after the results.", "values": {"mean_charges_e": {"Cs": 0.87, "K": 0.78, "Gd": 1.8, "At": -0.72}, "mean_basin_volumes_Å3": {"Cs": 49.1, "K": 20.2, "Gd": 18.6, "At": 64.3}}, "structure": {"cell": {"a": 12.874}, "sites": [["Cs", "8c", 0.25, 0.25, 0.25], ["K", "4a", 0, 0, 0], ["Gd", "4b", 0.5, 0.5, 0.5], ["At", "24e", 0.259, 0, 0]], "relaxed_in": "r²SCAN+rVV10", "starting_structure": "a guess, made by putting other elements into another crystal's structure, with its cell estimated from like compounds, by learned potentials and a fit to DFT's volumes"}, "ground_state": {"method": "r²SCAN+rVV10", "program": "our DFT code", "energy_above_hull_meV_per_atom": 59, "magnetic_order": "ferromagnetic", "kind_of_order_is_decided_in_this_method": false}, "notes_on_the_results": {"notes": ["The remaining notes are on the crystal's structure and ground state.", "The magnetic order is undecided, since the lowest states are too close to rank with confidence. The spins lie 9.1 Å or more apart and hardly couple, so they would be paramagnetic at all but the lowest temperatures."]}, "run_times": {"this_property": ["Our DFT code, r²SCAN+rVV10 single point with Bader charges (10 atoms, 4×4×4 k-mesh, spin-polarised): 86 s on 4 vCPUs (Intel Xeon)."]}}